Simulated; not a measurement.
{"material": "Pm-3m MgAu(100) on Pca2₁ ZrO₂(100)", "family": "metals on semiconductors and insulators", "design": {"substrate": "ZrO2 Pca2_1", "film": "MgAu", "fit": 1}, "method": "One abrupt interface between two stoichiometric slabs in vacuum, at 0 K, with the film strained to the substrate. Indices are on the axes of each space group's standard setting. Each crystal was relaxed beforehand in r²SCAN+rVV10 in VASP. The learned potential PET-MAD ranked its faces and endings, and with D3 chose the arrangement, and but for magnetic metals and some other magnets set the film's thinning and inner displacements and each slab's far face, which DFT holds as they are. r²SCAN+rVV10 in our DFT code (PAW, 480 eV, dipole correction) relaxed up to 6 Å on each side of the interface, and the same atoms of each slab alone, for up to three pairs of endings. The values are those of the pair with the highest work of separation less the cost of its two cuts, which is the potential's less what the bare slabs gain in DFT. Band edges are those of the unstrained bulk crystals in HSE06, plus any spin–orbit shift from r²SCAN in VASP, lined up by the atoms' potentials in each slab's middle, and followed to the interface along any field there.", "check_against_measurements": {"summary": "The barriers were compared with published measurements on 249 pairs, whatever face was measured and with a pair's two barriers related by its measured gap, and were 0.45 eV off for electrons and 0.53 for holes (root mean square), with the largest misses on wide gaps. Their differences between two substrates under one metal beat predicting none, though for electrons only narrowly without the gaps of over 5 eV, but those between two metals on one substrate didn't: they were 0.44 eV off against 0.38, though 70% of those measured at 0.2 eV or more had the right sign. The works were compared with those of 62 pairs, mostly from liquid drops on ceramics or glass and then raised by 28% (the median by which the solid metals' calculated surface energies exceed their liquids' measured surface tensions), and were 0.76 J/m² too high on average, most of all on nitrides, SiC and diamond, and their differences were worse than predicting none (1.04 against 0.54 J/m²). The dipole is unchecked. Where two metals' barriers were calculated to differ by 0.65 eV or more, the measured difference was typically a third of that, so a ranking of metals is the calculation's, and may not hold in real contacts. The 25 electron barriers that were calculated at 0.6 eV or less, with 1.5 eV or more for holes, were 0.5 eV too low on average. About a fifth of the library was added after this comparison: most of its magnets, ordered alloys and semimetals, every crystal of over 24 atoms, and those with Pr, Nd or a noble gas. Eleven electron barriers with those metals, seven of them Cr's, were then 0.77 eV off, or 0.43 without Cr on BN, which was 2.2 eV too low. Three more were stopped unfinished.", "properties": {"electron barrier": {"bar": "missed, with an error in a change of substrate of 0.63 eV, against a bar of 0.40 and 1.31 for predicting no change", "least_change_taken_as_resolved": "0.65 eV"}, "hole barrier": {"bar": "missed, with an error in a change of substrate of 0.80 eV, against a bar of 0.40 and 1.71 for predicting no change", "least_change_taken_as_resolved": "0.8 eV"}}, "failed": {"a barrier's change between two metals on one substrate": "an error of 0.44 eV, against a bar of 0.40 and 0.38 for predicting no change", "work of separation": "an error in a change of 1.04 J/m², against a bar of 0.45 and 0.54 for predicting no change"}}, "known_limit": "Against measurements of liquid metals on crystals with a gap, this method's works of separation did worse than predicting no change. They are those of ideal, clean faces, and can be many times the measured ones, above all on diamond, SiC and nitrides.", "warnings": ["Nothing tests how far the two crystals would react in time, or whether this interface could be grown. Other faces, endings or oxygen contents can give very different values."], "caution": "Some of these results are doubtful; see the notes after them.", "substrate": {"formula": "ZrO2", "space_group": "Pca2_1", "lattice_lengths_A": [5.272, 5.064, 5.085], "face": "(100)", "cells_in_the_ending": 1, "outer_planes_before_relaxing": "O, O at 0.5 Å, Zr at 1.1 Å, Zr at 1.4 Å (the cut goes through a plane of O₂, and leaves it partly filled, with O)", "on_the_relaxed_bare_face": "each element's outermost atom lies at a depth of 0.0 Å for O and 0.9 Å for Zr", "hse06_gap_eV": 5.5, "r2scan_rvv10_gap_without_spin_orbit_coupling_eV": 4.39, "spin_orbit_coupling_included": true, "bare_ionisation_energy_eV": 8.52, "bare_electron_affinity_eV": 3.02}, "film": {"formula": "MgAu", "space_group": "Pm-3m", "lattice_lengths_A": [3.253, 3.253, 3.253], "face": "(100)", "cells_in_the_ending": 1, "outer_planes_before_relaxing": "Mg, Au at 1.6 Å", "on_the_relaxed_bare_face": "each element's outermost atom lies at a depth of 0.0 Å for Mg and 1.5 Å for Au", "note": "The lattice lengths are the unstrained crystal's, and the bare levels the strained film's.", "bare_work_function_eV": 3.49}, "fit": "5 cells of MgAu(100) on 2 of ZrO₂(100), with [02-1] along [011], in 51.5 Å² and 124 atoms; the film is strained by −1.1% and −1.6% in the plane and +2.2% along its normal", "values": {"electron_barrier_eV": 0.69, "hole_barrier_eV": 4.81, "work_of_separation_J_per_m2": 1.35, "shortest_distance_across_A": 1.99, "interface_dipole_eV": -0.22}, "standard_errors": {}, "definitions": {"electron_barrier_eV": "The substrate's conduction edge less the Fermi level.", "hole_barrier_eV": "The Fermi level less the substrate's valence edge.", "work_of_separation_J_per_m2": "The energy to part the interface into two relaxed slabs, with the film still strained.", "shortest_distance_across_A": "The shortest distance between an atom of the substrate and one of the film.", "interface_dipole_eV": "How far joining raises the film's levels against the substrate's, from where a common vacuum level puts them."}, "search": ["the learned potential PET-MAD, with D3's dispersion, relaxed 32 placings of 2 pairs of endings, and has a work of separation of 1.76 J/m² for this one", "ZrO₂ ends, before relaxing and in one cell of its face, in O, O at 0.5 Å, Zr at 1.1 Å, Zr at 1.4 Å (the cut goes through a plane of O₂, and leaves it partly filled, with O)", "MgAu ends, before relaxing and in one cell of its face, in Mg, Au at 1.6 Å"], "other_endings": ["in the same DFT with MgAu ending in Au, Mg at 1.6 Å, which ranks 0.77 J/m² behind: electron barrier 1.58 eV, hole barrier 3.92 eV, dipole +0.21 eV and work of separation 0.60 J/m², with a bare work function of 4.81 eV for MgAu and Au–O nearest across (its joined cell's furthest atom, of O, moved 0.52 Å)"], "bonding": "shortest distance across 1.99 Å (Mg–O, the film's atom first); contacts within 1.17 times their covalent radii and 0.7 Å of both atoms' shortest: Mg–O 7.8 per nm² at 1.99–2.05 Å, Mg–Zr 3.9 per nm² at 3.29–3.41 Å", "structure": {"cell_A": [[5.064, 5.085, 0.0], [-5.064, 5.085, 0.0], [0.0, 0.0, 44.8]], "symbols": "O O Zr Zr O O O O Zr Zr O O O O Zr Zr O O O O Zr Zr O O O O Zr Zr O O O O Zr Zr O O O O Zr Zr O O O O Zr Zr O O O O Zr Zr O O O O Zr Zr O O O O Zr Zr O O O O Zr Zr O O O O Zr Zr O O O O Zr Zr O O Au Mg Au Mg Au Mg Au Mg Au Mg Au Mg Au Mg Au Mg Au Mg Au Mg Au Mg Au Mg Au Mg Au Mg Au Mg Au Mg Au Mg Au Mg Au Mg Au Mg", "substrate_atoms": 84, "positions_from_the_learned_potential_A": [[0.03, 8.92, 6.82], [-2.56, 6.23, 7.0], [1.22, 2.55, 7.77], [-1.23, 5.04, 7.92], [2.74, 3.48, 8.62], [0.1, 1.27, 8.88], [0.11, 3.8, 9.42], [-2.3, 5.95, 9.75], [-1.21, 7.63, 10.37], [-3.87, 5.06, 10.65], [2.21, 3.31, 11.25], [-0.18, 6.35, 11.67], [-0.18, 8.89, 11.99], [-2.89, 5.79, 12.46], [1.18, 2.55, 13.0], [-1.18, 5.09, 13.32], [2.89, 3.25, 13.86], [0.19, 1.27, 14.38], [0.19, 3.81, 14.57], [-2.17, 5.79, 15.09], [-1.18, 7.64, 15.63], [-3.88, 5.09, 15.96], [2.17, 3.25, 16.49], [-0.19, 6.36, 17.02], [-0.19, 8.9, 17.2], [-2.89, 5.79, 17.73], [1.18, 2.55, 18.27], [-1.18, 5.09, 18.59], [2.89, 3.25, 19.13], [0.17, 1.26, 19.67], [0.2, 3.81, 19.89], [-2.25, 5.86, 20.39], [-1.2, 7.61, 20.89], [-3.93, 5.09, 21.22], [2.28, 3.38, 21.84], [-0.2, 6.32, 22.2], [-0.17, 8.84, 22.7], [-2.93, 5.95, 23.04], [1.23, 2.58, 23.52], [-1.55, 4.67, 23.57], [2.36, 3.75, 24.65], [-0.1, 1.69, 24.88], [0.03, 3.84, 6.82], [2.51, 6.23, 7.0], [1.22, 7.64, 7.77], [3.83, 5.04, 7.92], [-2.32, 3.48, 8.62], [0.1, 6.35, 8.88], [0.11, 8.89, 9.42], [2.77, 5.95, 9.75], [-1.21, 2.54, 10.37], [1.19, 5.06, 10.65], [-2.86, 3.31, 11.25], [-0.18, 1.26, 11.67], [-0.18, 3.8, 11.99], [2.17, 5.79, 12.46], [1.18, 7.64, 13.0], [3.88, 5.09, 13.32], [-2.17, 3.25, 13.86], [0.19, 6.36, 14.38], [0.19, 8.9, 14.57], [2.89, 5.79, 15.09], [-1.18, 2.55, 15.63], [1.18, 5.09, 15.96], [-2.89, 3.25, 16.49], [-0.19, 1.27, 17.02], [-0.19, 3.81, 17.2], [2.17, 5.79, 17.73], [1.18, 7.64, 18.27], [3.88, 5.09, 18.59], [-2.17, 3.25, 19.13], [0.17, 6.35, 19.65], [0.19, 8.88, 19.93], [2.84, 5.87, 20.38], [-1.2, 2.54, 20.88], [1.18, 5.12, 21.22], [-2.69, 3.51, 21.94], [-0.22, 1.22, 22.26], [-0.12, 3.75, 22.49], [2.19, 5.92, 23.11], [0.86, 7.33, 23.79], [3.92, 5.13, 23.87], [-2.5, 3.25, 24.6], [-0.36, 5.81, 24.73], [-2.94, 4.53, 37.98], [1.11, 1.48, 36.47], [-2.94, 4.53, 34.75], [1.11, 1.48, 33.1], [-2.94, 4.55, 31.45], [1.07, 1.42, 29.79], [-2.78, 4.51, 28.02], [0.98, 1.37, 26.61], [0.1, 3.51, 37.98], [-0.91, 5.55, 36.47], [0.1, 3.52, 34.75], [-0.91, 5.55, 33.1], [0.11, 3.51, 31.43], [-0.85, 5.58, 29.79], [0.07, 3.51, 28.09], [-0.77, 5.73, 26.64], [1.11, 6.56, 37.98], [0.1, 8.6, 36.47], [1.11, 6.57, 34.75], [0.1, 8.6, 33.1], [1.12, 6.58, 31.45], [0.13, 8.59, 29.74], [1.34, 6.66, 27.97], [0.07, 8.67, 26.63], [4.15, 5.55, 37.98], [-1.93, 2.5, 36.47], [4.15, 5.55, 34.75], [-1.92, 2.5, 33.1], [4.14, 5.52, 31.44], [-1.91, 2.53, 29.84], [4.03, 5.55, 28.15], [-1.73, 2.5, 26.27], [-1.93, 7.58, 37.98], [2.12, 4.53, 36.47], [-1.92, 7.58, 34.75], [2.13, 4.53, 33.1], [-1.93, 7.58, 31.4], [2.08, 4.54, 29.81], [-2.03, 7.55, 28.18], [2.12, 4.38, 26.52]], "relaxed_positions_A": [[0.03, 8.92, 6.82], [-2.56, 6.23, 7.0], [1.22, 2.55, 7.77], [-1.23, 5.04, 7.92], [2.74, 3.48, 8.62], [0.1, 1.27, 8.88], [0.11, 3.8, 9.42], [-2.3, 5.95, 9.75], [-1.21, 7.63, 10.37], [-3.87, 5.06, 10.65], [2.21, 3.31, 11.25], [-0.18, 6.35, 11.67], [-0.18, 8.89, 11.99], [-2.89, 5.79, 12.46], [1.18, 2.55, 13.0], [-1.18, 5.09, 13.32], [2.89, 3.25, 13.86], [0.19, 1.27, 14.38], [0.19, 3.81, 14.57], [-2.17, 5.79, 15.09], [-1.18, 7.64, 15.63], [-3.88, 5.09, 15.96], [2.17, 3.25, 16.49], [-0.19, 6.36, 17.02], [-0.19, 8.9, 17.2], [-2.89, 5.79, 17.73], [1.18, 2.55, 18.27], [-1.18, 5.09, 18.59], [2.89, 3.25, 19.13], [0.19, 1.25, 19.62], [0.2, 3.81, 19.88], [-2.22, 5.85, 20.34], [-1.17, 7.59, 20.91], [-3.89, 5.07, 21.24], [2.31, 3.35, 21.81], [-0.15, 6.32, 22.17], [-0.11, 8.83, 22.76], [-2.88, 5.93, 23.0], [1.29, 2.56, 23.55], [-1.58, 4.6, 23.62], [2.43, 3.73, 24.65], [0.05, 1.56, 24.84], [0.03, 3.84, 6.82], [2.51, 6.23, 7.0], [1.22, 7.64, 7.77], [3.83, 5.04, 7.92], [-2.32, 3.48, 8.62], [0.1, 6.35, 8.88], [0.11, 8.89, 9.42], [2.77, 5.95, 9.75], [-1.21, 2.54, 10.37], [1.19, 5.06, 10.65], [-2.86, 3.31, 11.25], [-0.18, 1.26, 11.67], [-0.18, 3.8, 11.99], [2.17, 5.79, 12.46], [1.18, 7.64, 13.0], [3.88, 5.09, 13.32], [-2.17, 3.25, 13.86], [0.19, 6.36, 14.38], [0.19, 8.9, 14.57], [2.89, 5.79, 15.09], [-1.18, 2.55, 15.63], [1.18, 5.09, 15.96], [-2.89, 3.25, 16.49], [-0.19, 1.27, 17.02], [-0.19, 3.81, 17.2], [2.17, 5.79, 17.73], [1.18, 7.64, 18.27], [3.88, 5.09, 18.59], [-2.17, 3.25, 19.13], [0.19, 6.34, 19.61], [0.19, 8.88, 19.92], [2.86, 5.86, 20.34], [-1.16, 2.53, 20.9], [1.23, 5.1, 21.24], [-2.64, 3.52, 21.9], [-0.2, 1.2, 22.22], [-0.09, 3.74, 22.53], [2.2, 5.87, 23.06], [0.84, 7.24, 23.84], [3.94, 5.15, 23.92], [-2.5, 3.15, 24.6], [-0.4, 5.81, 24.73], [-2.97, 4.54, 37.97], [1.09, 1.49, 36.47], [-2.96, 4.54, 34.74], [1.09, 1.49, 33.09], [-2.95, 4.56, 31.45], [1.03, 1.44, 29.84], [-2.85, 4.52, 28.12], [0.97, 1.38, 26.66], [0.07, 3.52, 37.97], [-0.94, 5.56, 36.47], [0.08, 3.52, 34.74], [-0.94, 5.56, 33.09], [0.07, 3.51, 31.45], [-0.88, 5.58, 29.85], [0.04, 3.53, 28.08], [-0.85, 5.71, 26.66], [1.09, 6.57, 37.97], [0.07, 8.61, 36.47], [1.09, 6.58, 34.74], [0.08, 8.61, 33.09], [1.11, 6.6, 31.48], [0.09, 8.61, 29.82], [1.22, 6.61, 28.05], [0.05, 8.65, 26.7], [4.12, 5.55, 37.97], [-1.95, 2.5, 36.47], [4.13, 5.56, 34.74], [-1.95, 2.51, 33.09], [4.1, 5.53, 31.47], [-1.95, 2.53, 29.86], [4.02, 5.57, 28.16], [-1.9, 2.52, 26.42], [-1.95, 7.59, 37.97], [2.1, 4.54, 36.47], [-1.95, 7.59, 34.74], [2.1, 4.54, 33.09], [-1.96, 7.59, 31.42], [2.06, 4.54, 29.86], [-2.04, 7.59, 28.25], [2.09, 4.42, 26.52]], "largest_force_eV_per_A": 0.071}, "notes_on_the_results": {"warnings": ["ZrO₂'s bare levels, and so the dipole, are those of its partly filled plane, and may be far from a real surface's. So may the line-up, where the crystals hardly bond."]}, "run_times": ["structure search with the learned potential PET-MAD and D3 (124 atoms): 205 s on 16 vCPUs (AMD EPYC).", "r²SCAN+rVV10 potentials and edges of a bulk crystal in our DFT code (12 atoms): 8 s on 16 vCPUs (Intel Xeon).", "HSE06 band edges of a bulk crystal in our DFT code (12 atoms): 8 s on 16 vCPUs (AMD EPYC).", "r²SCAN+rVV10 relaxation of a slab in our DFT code, 5 runs (40 to 124 atoms): 33 to 303 s each on 16 vCPUs (AMD EPYC, Intel Xeon).", "r²SCAN+rVV10 single point of a slab in our DFT code, 5 runs (40 to 124 atoms): 60 to 1,436 s each on 16 vCPUs (Intel Xeon)."]}